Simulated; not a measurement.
{"series": "Rh clusters on Ir(111)", "what_changes": "the number of atoms", "about": "These values are gathered from the members' own records, and the series may have further members that aren't given here. A pair of members is compared in the methods that have both. The methods disagree on it if two put it in opposite orders, each by more than any stated margin, and it's otherwise too close to tell if one is within that margin. Signs are counted likewise. A percentage is null where the mean size is within the margin. Agreement between methods doesn't show that they're right.", "quantities": [{"quantity": "binding of the last atom, against a lone adatom, in eV", "methods_and_checks": ["Slab DFT in our DFT code, on the lowest flat and heaped clusters that a search with learned potentials and DFT found. Each semilocal method relaxed those, and any hybrid's or VASP's values are single points. A positive binding is a gain. One that breaks or much stretches a bond of the slab counts as reacted, and is used only where no other was found, or where most clusters react. A cluster is heaped if an atom sits on top of others, or stands over 1.2 Å above one and clearly further from the slab, so an upright one counts. Any other is called flat, and can be tilted, puckered or even three-dimensional. Either may be a saddle. This method missed our own marks against measurements. In r²SCAN+rVV10, dimers' binding on metals had a median error of 47% (0.09 eV; always guessing the measured median gives 34%), too strong in 6 of 14, with the right sign in 10 of 11 changes over 0.1 eV. Lone atoms' binding, nearly all on metals, had a median error of 26% (0.53 eV; always guessing the measured median gives 15%), too strong in 21 of 26, with the right sign in 48 of 62 changes over 0.1 eV. Whether the flat cluster of six is the lower gave the observed wetting in 50 of 59 pairs, and wrongly said 'wets' in 9 and 'does not wet' in 0, while guessing that metals alone are wetted gets 50. No nitride, silica or passivated face was among these. The search can miss a form's lowest cluster, and the slab, its mesh or a sheet's cell can be too small. A search of twice the effort from another seed, on 25 random pairs whose surface mostly stays intact, ended over 0.1 eV lower for 8 of 129 structures and as much higher for 1 (by at most 1.2 eV, or 11% of that one's binding against free atoms). It found 6 forms that the first hadn't, and missed 3. With a denser mesh (and a metal one layer thicker) or a wider sheet, the binding per atom of 12 clusters of four against free atoms moved by at most 0.09 eV (2%). Heaped less flat moved by at most 0.11 eV (10% of its mean size), but for one case whose new search missed the lowest heap, by 2.0 eV."], "members": [{"member": "2 atoms", "r²SCAN+rVV10": 0.54, "RPBE": 0.36, "PBEsol": 0.48}, {"member": "3 atoms", "r²SCAN+rVV10": 0.92, "RPBE": 0.61, "PBEsol": 0.78}, {"member": "4 atoms", "note": "Its own record lists doubts.", "r²SCAN+rVV10": 0.66, "RPBE": 0.49, "PBEsol": 0.77}, {"member": "5 atoms", "note": "Its own record lists doubts.", "r²SCAN+rVV10": 0.96, "RPBE": 0.75, "PBEsol": 1.06}, {"member": "6 atoms", "note": "Its own record lists doubts.", "r²SCAN+rVV10": 1.04, "RPBE": 0.89, "PBEsol": 1.16}], "agreement": {"margin": 0.05, "all methods": {"on_each_member's_sign": {"agree": 5, "disagree": 0}, "on_each_pair's_order": {"agree": 8, "disagree": 0, "too_close_to_tell": 2}}, "RPBE against r²SCAN+rVV10": {"on_each_member's_sign": {"agree": 5, "disagree": 0}, "on_each_pair's_order": {"agree": 9, "disagree": 0, "too_close_to_tell": 1}, "mean_difference": -0.204, "mean_absolute_difference_as_percent_of_the_mean_size": 24.8, "mean_absolute_difference_in_changes_between_members_as_percent_of_their_mean_size": 27.7}, "PBEsol against r²SCAN+rVV10": {"on_each_member's_sign": {"agree": 5, "disagree": 0}, "on_each_pair's_order": {"agree": 8, "disagree": 0, "too_close_to_tell": 2}, "mean_difference": 0.026, "mean_absolute_difference_as_percent_of_the_mean_size": 12.9, "mean_absolute_difference_in_changes_between_members_as_percent_of_their_mean_size": 53.1}}}, {"quantity": "energy per atom over the bulk metal, in eV", "methods_and_checks": ["Slab DFT in our DFT code, on the lowest flat and heaped clusters that a search with learned potentials and DFT found. Each semilocal method relaxed those, and any hybrid's or VASP's values are single points. A positive binding is a gain. One that breaks or much stretches a bond of the slab counts as reacted, and is used only where no other was found, or where most clusters react. A cluster is heaped if an atom sits on top of others, or stands over 1.2 Å above one and clearly further from the slab, so an upright one counts. Any other is called flat, and can be tilted, puckered or even three-dimensional. Either may be a saddle. This method missed our own marks against measurements. In r²SCAN+rVV10, dimers' binding on metals had a median error of 47% (0.09 eV; always guessing the measured median gives 34%), too strong in 6 of 14, with the right sign in 10 of 11 changes over 0.1 eV. Lone atoms' binding, nearly all on metals, had a median error of 26% (0.53 eV; always guessing the measured median gives 15%), too strong in 21 of 26, with the right sign in 48 of 62 changes over 0.1 eV. Whether the flat cluster of six is the lower gave the observed wetting in 50 of 59 pairs, and wrongly said 'wets' in 9 and 'does not wet' in 0, while guessing that metals alone are wetted gets 50. No nitride, silica or passivated face was among these. The search can miss a form's lowest cluster, and the slab, its mesh or a sheet's cell can be too small. A search of twice the effort from another seed, on 25 random pairs whose surface mostly stays intact, ended over 0.1 eV lower for 8 of 129 structures and as much higher for 1 (by at most 1.2 eV, or 11% of that one's binding against free atoms). It found 6 forms that the first hadn't, and missed 3. With a denser mesh (and a metal one layer thicker) or a wider sheet, the binding per atom of 12 clusters of four against free atoms moved by at most 0.09 eV (2%). Heaped less flat moved by at most 0.11 eV (10% of its mean size), but for one case whose new search missed the lowest heap, by 2.0 eV."], "members": [{"member": "2 atoms", "r²SCAN+rVV10": 1.03, "RPBE": 0.83, "PBEsol": 1.16}, {"member": "3 atoms", "r²SCAN+rVV10": 0.81, "RPBE": 0.69, "PBEsol": 0.98}, {"member": "4 atoms", "note": "Its own record lists doubts.", "r²SCAN+rVV10": 0.77, "RPBE": 0.65, "PBEsol": 0.89}, {"member": "5 atoms", "note": "Its own record lists doubts.", "r²SCAN+rVV10": 0.68, "RPBE": 0.57, "PBEsol": 0.78}, {"member": "6 atoms", "note": "Its own record lists doubts.", "r²SCAN+rVV10": 0.61, "RPBE": 0.49, "PBEsol": 0.69}], "agreement": {"margin": 0.04, "all methods": {"on_each_member's_sign": {"agree": 5, "disagree": 0}, "on_each_pair's_order": {"agree": 9, "disagree": 0, "too_close_to_tell": 1}}, "RPBE against r²SCAN+rVV10": {"on_each_member's_sign": {"agree": 5, "disagree": 0}, "on_each_pair's_order": {"agree": 9, "disagree": 0, "too_close_to_tell": 1}, "mean_difference": -0.134, "mean_absolute_difference_as_percent_of_the_mean_size": 17.2, "mean_absolute_difference_in_changes_between_members_as_percent_of_their_mean_size": 18.6}, "PBEsol against r²SCAN+rVV10": {"on_each_member's_sign": {"agree": 5, "disagree": 0}, "on_each_pair's_order": {"agree": 9, "disagree": 0, "too_close_to_tell": 1}, "mean_difference": 0.12, "mean_absolute_difference_as_percent_of_the_mean_size": 15.4, "mean_absolute_difference_in_changes_between_members_as_percent_of_their_mean_size": 21.6}}}, {"quantity": "heaped less flat, for the whole cluster (positive if flat is lower), in eV", "methods_and_checks": ["Slab DFT in our DFT code, on the lowest flat and heaped clusters that a search with learned potentials and DFT found. Each semilocal method relaxed those, and any hybrid's or VASP's values are single points. A positive binding is a gain. One that breaks or much stretches a bond of the slab counts as reacted, and is used only where no other was found, or where most clusters react. A cluster is heaped if an atom sits on top of others, or stands over 1.2 Å above one and clearly further from the slab, so an upright one counts. Any other is called flat, and can be tilted, puckered or even three-dimensional. Either may be a saddle. This method missed our own marks against measurements. In r²SCAN+rVV10, dimers' binding on metals had a median error of 47% (0.09 eV; always guessing the measured median gives 34%), too strong in 6 of 14, with the right sign in 10 of 11 changes over 0.1 eV. Lone atoms' binding, nearly all on metals, had a median error of 26% (0.53 eV; always guessing the measured median gives 15%), too strong in 21 of 26, with the right sign in 48 of 62 changes over 0.1 eV. Whether the flat cluster of six is the lower gave the observed wetting in 50 of 59 pairs, and wrongly said 'wets' in 9 and 'does not wet' in 0, while guessing that metals alone are wetted gets 50. No nitride, silica or passivated face was among these. The search can miss a form's lowest cluster, and the slab, its mesh or a sheet's cell can be too small. A search of twice the effort from another seed, on 25 random pairs whose surface mostly stays intact, ended over 0.1 eV lower for 8 of 129 structures and as much higher for 1 (by at most 1.2 eV, or 11% of that one's binding against free atoms). It found 6 forms that the first hadn't, and missed 3. With a denser mesh (and a metal one layer thicker) or a wider sheet, the binding per atom of 12 clusters of four against free atoms moved by at most 0.09 eV (2%). Heaped less flat moved by at most 0.11 eV (10% of its mean size), but for one case whose new search missed the lowest heap, by 2.0 eV."], "members": [{"member": "3 atoms", "r²SCAN+rVV10": 2.16, "RPBE": 1.64, "PBEsol": 1.94}, {"member": "4 atoms", "note": "Its own record lists doubts.", "r²SCAN+rVV10": 1.41, "RPBE": 0.91, "PBEsol": 1.18}, {"member": "5 atoms", "note": "Its own record lists doubts.", "r²SCAN+rVV10": 1.08, "RPBE": 0.79, "PBEsol": 1.1}, {"member": "6 atoms", "note": "Its own record lists doubts.", "r²SCAN+rVV10": 1.26, "RPBE": 1.11, "PBEsol": 1.29}], "agreement": {"margin": 0.05, "all methods": {"on_each_member's_sign": {"agree": 4, "disagree": 0}, "on_each_pair's_order": {"agree": 5, "disagree": 1}}, "RPBE against r²SCAN+rVV10": {"on_each_member's_sign": {"agree": 4, "disagree": 0}, "on_each_pair's_order": {"agree": 5, "disagree": 1}, "mean_difference": -0.365, "mean_absolute_difference_as_percent_of_the_mean_size": 24.7, "mean_absolute_difference_in_changes_between_members_as_percent_of_their_mean_size": 38.9}, "PBEsol against r²SCAN+rVV10": {"on_each_member's_sign": {"agree": 4, "disagree": 0}, "on_each_pair's_order": {"agree": 5, "disagree": 1}, "mean_difference": -0.1, "mean_absolute_difference_as_percent_of_the_mean_size": 8.5, "mean_absolute_difference_in_changes_between_members_as_percent_of_their_mean_size": 30.1}}}]}